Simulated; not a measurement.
{"property": "nucleation of a metal on a surface: a small cluster, flat against heaped", "metal": "W", "atoms": 2, "substrate": "hydroxylated α-Al₂O₃(0001), with 15.3 bridging OH per nm²", "series": ["W clusters on hydroxylated α-Al₂O₃(0001), with 15.3 bridging OH per nm², by the number of atoms", "Clusters of 2 atoms on hydroxylated α-Al₂O₃(0001), with 15.3 bridging OH per nm², by the metal", "Clusters of 2 W atoms, by the substrate"], "slab": "The slab was cut from the bulk crystal, with 4 Al–O₃–Al layers, of which the lowest is held. Each outer Al was replaced by three H. Its back is bare and relaxed. Its cell has 154 atoms.", "method": "Plane-wave PAW DFT, with a dipole correction, a 2×2 k-mesh and 0.03 eV of Gaussian smearing, from which the energies are extrapolated to none. r²SCAN+rVV10 (cutoff 570 eV) chose the structures. PBEsol (510 eV) and rev-vdW-DF2 (510 eV) relaxed those again wherever they give a value, with no wider search. All are on r²SCAN+rVV10's lattice. HSE06+D3(BJ) (510 eV) gives single points on r²SCAN+rVV10's structures. In the DFT code each final energy had a search for lower electronic states with collinear spins, which doesn't try every magnetic order. There is no spin–orbit, zero-point or thermal term, and no vibrations were calculated. The free atom is in each method's lowest state, which needn't be the real atom's.", "search": "The learned potentials PET-MAD-S v1.6.0 and PET-OMat-S v1.0.0 (with D3) and a third one relaxed 350 random, grown and altered starts, and any that split or came within 4.3 Å of its periodic image was dropped. r²SCAN+rVV10 at 450 eV on a 1×1 k-mesh shifted off Γ began to relax 17 of their low structures, and went on with 9, of which 4 had the full settings. A potential also chose some of the relaxations' steps, but every structure here ends on DFT's own forces (at most 0.06 eV/Å, or 0.08 in the other relaxed methods).", "definitions": "A cluster is heaped if an atom sits on top of others, or stands over 1.2 Å above one and clearly further from the slab, so an upright one counts. Any other is called flat, and can be tilted, puckered or even three-dimensional. Either may be a saddle. One under which a bond of the slab has parted counts apart, as reacted. Reactions, alloying and defects weren't searched for. But for their difference, the energies are of the lower of flat and heaped, and a positive binding is a gain.", "known_errors": "This method missed our own marks against measurements. In r²SCAN+rVV10, dimers' binding on metals had a median error of 47% (0.09 eV; always guessing the measured median gives 34%), too strong in 6 of 14, with the right sign in 10 of 11 changes over 0.1 eV. Lone atoms' binding, nearly all on metals, had a median error of 26% (0.53 eV; always guessing the measured median gives 15%), too strong in 21 of 26, with the right sign in 48 of 62 changes over 0.1 eV. Whether the flat cluster of six is the lower gave the observed wetting in 50 of 59 pairs, and wrongly said 'wets' in 9 and 'does not wet' in 0, while guessing that metals alone are wetted gets 50. No nitride, silica or passivated face was among these. A search of twice the effort from another seed, on 25 random pairs of this sort, ended over 0.1 eV lower for 8 of 129 structures and as much higher for 1 (by at most 1.2 eV, or 11% of that one's binding against free atoms). It found 6 forms that the first hadn't, and missed 3. With a denser mesh (and a metal one layer thicker) or a wider sheet, the binding per atom of 12 clusters of four against free atoms moved by at most 0.09 eV (2%). Heaped less flat moved by at most 0.11 eV (10% of its mean size), but for one case whose new search missed the lowest heap, by 2.0 eV.", "doubts": ["Some of these results are doubtful; see the notes after them."], "note": "Its flat form's atoms differ in height by 1.2 Å, so that form isn't a level layer.", "energies_eV": {"heaped less flat, for the whole cluster (positive if flat is lower)": {"r²SCAN+rVV10": -0.16, "PBEsol": -0.07, "rev-vdW-DF2": -0.01, "HSE06+D3(BJ)": -0.14}, "binding per atom, against lone adatoms": {"r²SCAN+rVV10": 1.85, "PBEsol": 2.36, "rev-vdW-DF2": 2.1, "HSE06+D3(BJ)": 1.63}, "binding of the last atom, against a lone adatom": {"r²SCAN+rVV10": 3.7, "PBEsol": 4.71, "rev-vdW-DF2": 4.21, "HSE06+D3(BJ)": 3.25}, "energy per atom over the bulk metal": {"r²SCAN+rVV10": 5.59, "PBEsol": 5.67, "rev-vdW-DF2": 5.37}, "binding per atom, against free atoms": {"r²SCAN+rVV10": 2.76, "PBEsol": 3.47, "rev-vdW-DF2": 3.37, "HSE06+D3(BJ)": 2.72}}, "agreement_on_the_sign": {"heaped less flat, for the whole cluster (positive if flat is lower)": "too close to tell, as a value is within 0.05 eV of zero", "binding per atom, against lone adatoms": "all 4 methods agree"}, "reacted_over_the_lowest_intact_in_r²SCAN+rVV10_eV": -1.53, "structures_in_r²SCAN+rVV10": {"surface_cell_ang": [[12.58, 0.0], [-6.29, 10.89]], "flat": {"shape": "a line", "raised_atoms": 0, "distances_between_neighbours_ang": [2.12], "each_atom's_nearest_in_the_slab_ang": ["H 2.69, H 2.83", "O 2.22"], "heights_over_the_clean_slab's_highest_atom_but_H_ang": [3.36, 2.18], "largest_move_of_a_slab_atom_but_H_ang": 0.16, "bader_charge_e": 0.07, "atoms'_Hirshfeld_moments_muB": [2.3, -2.2], "moment_of_the_cell_muB": 0.0, "highest_filled_and_lowest_empty_level_on_the_mesh_from_the_vacuum_eV": [-3.59, -2.4], "binding_within_the_cluster_lifted_off_and_frozen_eV": 3.79, "binding_of_that_frozen_cluster_to_the_slab_eV": 1.57, "distance_to_its_periodic_image_ang": 11.0, "atoms_from_its_middle_ang": ["W -0.83 0.30 0.59", "W 0.83 -0.30 -0.59"], "nearest_slab_atoms_ang": ["O 0.87 -0.10 -2.80", "H 1.62 0.53 -2.91", "H -1.54 -0.37 -1.92", "H -0.65 1.62 -1.91", "H 0.44 -3.04 -1.93", "O 2.75 -1.98 -2.75", "O 0.10 -2.77 -2.79"]}, "heaped": {"shape": "a line", "raised_atoms": 1, "distances_between_neighbours_ang": [2.14], "each_atom's_nearest_in_the_slab_ang": ["H 2.65", "O 2.29, O 2.32"], "heights_over_the_clean_slab's_highest_atom_but_H_ang": [3.34, 1.86], "largest_move_of_a_slab_atom_but_H_ang": 0.17, "bader_charge_e": 0.04, "atoms'_Hirshfeld_moments_muB": [2.3, -2.2], "moment_of_the_cell_muB": 0.0, "highest_filled_and_lowest_empty_level_on_the_mesh_from_the_vacuum_eV": [-3.25, -2.17], "binding_within_the_cluster_lifted_off_and_frozen_eV": 3.78, "binding_of_that_frozen_cluster_to_the_slab_eV": 1.74, "distance_to_its_periodic_image_ang": 11.2, "atoms_from_its_middle_ang": ["W -0.74 0.23 0.74", "W 0.74 -0.23 -0.74"], "nearest_slab_atoms_ang": ["O 0.18 -1.35 -2.66", "O 1.03 1.05 -2.66", "H -1.62 0.65 -1.72", "H 0.15 1.47 -2.71", "O 2.70 -0.89 -2.63", "H 0.36 -2.31 -2.61", "Al 1.34 -0.40 -3.91", "H 3.44 -0.26 -2.58", "O -1.73 0.65 -2.71"]}, "reacted": {"shape": "a line", "distances_between_neighbours_ang": [2.18], "each_atom's_nearest_in_the_slab_ang": ["H 1.91, O 2.05, O 2.17, O 2.33", "H 1.79"], "heights_over_the_clean_slab's_highest_atom_but_H_ang": [1.54, 3.69], "slab_bonds_parted": {"H–O": 1}, "largest_move_of_a_slab_atom_but_H_ang": 0.27, "bader_charge_e": 1.02, "atoms'_Hirshfeld_moments_muB": [-1.6, 1.9], "moment_of_the_cell_muB": 0.0, "highest_filled_and_lowest_empty_level_on_the_mesh_from_the_vacuum_eV": [-3.58, -2.06], "distance_to_its_periodic_image_ang": 12.4, "atoms_from_its_middle_ang": ["W 0.13 0.12 -1.07", "W -0.13 -0.12 1.07"], "nearest_slab_atoms_ang": ["H -0.63 1.35 0.17", "O -1.00 0.77 -2.65", "O 0.93 -1.39 -2.41", "O 1.55 1.16 -2.61", "H -1.42 -1.28 -2.55", "H 1.50 -1.94 -1.86", "H 0.01 2.95 -1.75", "H 2.27 1.81 -2.50", "Al 2.00 -0.35 -3.56", "Al 0.11 1.71 -3.85"]}}, "states_in_HSE06+D3(BJ)": {"flat": {"moment_of_the_cell_muB": 0.0, "highest_filled_and_lowest_empty_level_on_the_mesh_from_the_vacuum_eV": [-3.94, -2.22]}, "heaped": {"moment_of_the_cell_muB": 0.0, "highest_filled_and_lowest_empty_level_on_the_mesh_from_the_vacuum_eV": [-3.57, -1.98]}, "clean slab": {"band_edges_from_the_vacuum_on_a_3x3_mesh_through_Gamma_eV": [-6.32, -0.63]}, "D3's_part_of_heaped_less_flat_which_can_jump_with_coordination_eV": -0.09}, "lone_adatom": {"binding_against_the_free_atom_eV": {"r²SCAN+rVV10": 0.91, "PBEsol": 1.12, "rev-vdW-DF2": 1.26, "HSE06+D3(BJ)": 1.1}, "in_r²SCAN+rVV10": {"each_atom's_nearest_in_the_slab_ang": ["O 2.07"], "heights_over_the_clean_slab's_highest_atom_but_H_ang": [2.12], "largest_move_of_a_slab_atom_but_H_ang": 0.12, "bader_charge_e": 0.04, "atoms'_Hirshfeld_moments_muB": [3.8], "moment_of_the_cell_muB": 4.0, "highest_filled_and_lowest_empty_level_on_the_mesh_from_the_vacuum_eV": [-3.7, -2.27]}}, "free_atom's_unpaired_electrons": {"r²SCAN+rVV10": 6.0, "PBEsol": 6.0, "rev-vdW-DF2": 6.0, "HSE06+D3(BJ)": 6.0}, "bulk_metal_cohesive_energy_eV": {"r²SCAN+rVV10": 8.35, "PBEsol": 9.14, "rev-vdW-DF2": 8.73}, "clean_slab_in_r²SCAN+rVV10": {"band_edges_from_the_vacuum_on_a_3x3_mesh_through_Gamma_eV": [-5.57, -0.57]}, "notes_on_the_results": {"doubts": ["Under the heaped cluster, a slab atom over 4.5 Å away moved by 1.3 Å, so its energy may include a change of the surface itself.", "The lone adatom is only metastable. A separate search found one that stretches or opens a bond of the surface, and is more strongly bound by 4.62 eV in r²SCAN+rVV10 (84% of its binding), 1.93 eV in rev-vdW-DF2 (60% of its binding) and 2.02 eV in PBEsol (64% of its binding).", "With 2 W a reacted structure lies lower in r²SCAN+rVV10, so the intact ones that the energies use are only metastable."]}, "run_times": ["relaxations with a learned potential, and not DFT, 6 runs (155 to 156 atoms): 1 to 25 s each on one shared H100.", "search for a cluster's structures on the learned potential PET-MAD-S v1.6.0, 2 runs (155 to 156 atoms): 1,073 to 1,236 s each on 8 vCPUs (AMD EPYC).", "search for a cluster's structures on the learned potential PET-OMat-S v1.0.0, 2 runs (155 to 156 atoms): 1,605 to 1,938 s each on 8 vCPUs (AMD EPYC).", "r²SCAN+rVV10 points of a first look at a cluster, in the DFT code, 10 runs (155 to 156 atoms): 200 to 476 s each on 8 vCPUs (AMD EPYC).", "r²SCAN+rVV10 points of a first look at a cluster (first steps chosen on PET-MAD-S v1.6.0, corrected to them), in the DFT code, 11 runs (155 to 156 atoms): 275 to 869 s each on 8 vCPUs (AMD EPYC).", "r²SCAN+rVV10 points of a first look at a cluster (first steps chosen on PET-OMat-S v1.0.0, corrected to them), in the DFT code, 6 runs (155 to 156 atoms): 226 to 404 s each on 8 vCPUs (AMD EPYC).", "r²SCAN+rVV10 points that relax a cluster, in the DFT code, 5 runs (155 to 156 atoms): 94 to 376 s each on 8 vCPUs (AMD EPYC).", "r²SCAN+rVV10 points that relax a cluster (first steps chosen on PET-MAD-S v1.6.0, corrected to them), in the DFT code, 6 runs (155 to 156 atoms): 122 to 322 s each on 8 vCPUs (AMD EPYC).", "r²SCAN+rVV10 points that relax a cluster (first steps chosen on PET-OMat-S v1.0.0, corrected to them), in the DFT code, 3 runs (155 to 156 atoms): 237 to 890 s each on 8 vCPUs (AMD EPYC).", "r²SCAN+rVV10 points that relax a cluster, with the search for lower states, in the DFT code, 2 runs (156 atoms): 535 to 628 s each on 16 vCPUs (AMD EPYC).", "r²SCAN+rVV10 points that relax a cluster, with the search for lower states (first steps chosen on PET-OMat-S v1.0.0, corrected to them), in the DFT code (156 atoms): 840 s on 16 vCPUs (AMD EPYC).", "r²SCAN+rVV10 points that relax a cluster, with the search for lower states (first steps chosen on PET-MAD-S v1.6.0, corrected to them), in the DFT code, 2 runs (155 to 156 atoms): 449 to 696 s each on 16 vCPUs (AMD EPYC).", "PBEsol points that relax a cluster, with the search for lower states, in the DFT code (156 atoms): 1,253 s on 16 vCPUs (AMD EPYC).", "rev-vdW-DF2 points that relax a cluster, with the search for lower states, in the DFT code (156 atoms): 600 s on 16 vCPUs (AMD EPYC).", "HSE06+D3(BJ) single point of a cluster on its slab, with the search for lower states, in the DFT code, 2 runs (155 to 156 atoms): 48 to 74 s each on one H100.", "r²SCAN+rVV10 single points of a cluster lifted off its slab, with the search for lower states, in the DFT code, 2 runs (2 atoms): 129 to 137 s each on 8 vCPUs (AMD EPYC).", "PBEsol points that relax a cluster, with the search for lower states (first steps chosen on PET-OMat-S v1.0.0, corrected to them), in the DFT code (156 atoms): 918 s on 16 vCPUs (AMD EPYC).", "rev-vdW-DF2 points that relax a cluster, with the search for lower states (first steps chosen on PET-OMat-S v1.0.0, corrected to them), in the DFT code (156 atoms): 882 s on 16 vCPUs (AMD EPYC).", "HSE06+D3(BJ) single point of a cluster on its slab, with the search for lower states, in the DFT code (156 atoms): 73 s on one H200.", "r²SCAN+rVV10 relaxation of a clean slab (154 atoms): 156 s on 16 vCPUs (AMD EPYC).", "test of whether clusters break a slab's bonds, on the learned potential PET-MAD-S v1.6.0 (158 atoms): 369 s on 4 vCPUs (AMD EPYC).", "test of whether clusters break a slab's bonds, on the learned potential PET-OMat-S v1.0.0 (158 atoms): 476 s on 4 vCPUs (AMD EPYC).", "drawing of a cluster's random starts, 14 runs (155 to 160 atoms): 1 to 2 s each on 4 vCPUs (AMD EPYC).", "PBEsol relaxation of a clean slab, 2 runs (154 atoms): 37 to 89 s each on 16 vCPUs (AMD EPYC).", "PBEsol points that relax a cluster, with the search for lower states (first steps chosen on PET-MAD-S v1.6.0, corrected to them), in the DFT code (155 atoms): 184 s on 16 vCPUs (AMD EPYC).", "rev-vdW-DF2 relaxation of a clean slab, 2 runs (154 atoms): 47 to 117 s each on 16 vCPUs (AMD EPYC).", "rev-vdW-DF2 points that relax a cluster, with the search for lower states (first steps chosen on PET-MAD-S v1.6.0, corrected to them), in the DFT code (155 atoms): 263 s on 16 vCPUs (AMD EPYC).", "r²SCAN+rVV10 single point of a clean slab, with the search for lower states, in the DFT code (154 atoms): 119 s on 16 vCPUs (AMD EPYC).", "r²SCAN+rVV10 states of a free atom in the DFT code (1 atoms): 43 s on 8 vCPUs (AMD EPYC).", "r²SCAN+rVV10 relaxation of a bulk metal in the DFT code (1 atoms): 11 s on 8 vCPUs (AMD EPYC).", "r²SCAN+rVV10 single point of a clean slab, for its band edges, in the DFT code (154 atoms): 10 s on one H200.", "PBEsol single point of a clean slab, with the search for lower states, in the DFT code (154 atoms): 77 s on 16 vCPUs (AMD EPYC).", "PBEsol states of a free atom in the DFT code (1 atoms): 14 s on 8 vCPUs (AMD EPYC).", "PBEsol relaxation of a bulk metal in the DFT code (1 atoms): 8 s on 8 vCPUs (AMD EPYC).", "rev-vdW-DF2 single point of a clean slab, with the search for lower states, in the DFT code (154 atoms): 87 s on 16 vCPUs (AMD EPYC).", "rev-vdW-DF2 states of a free atom in the DFT code (1 atoms): 27 s on 8 vCPUs (AMD EPYC).", "rev-vdW-DF2 relaxation of a bulk metal in the DFT code (1 atoms): 9 s on 8 vCPUs (AMD EPYC).", "HSE06+D3(BJ) single point of a clean slab, with the search for lower states, in the DFT code (154 atoms): 43 s on one H200.", "HSE06+D3(BJ) states of a free atom in the DFT code (1 atoms): 36 s on 8 vCPUs (AMD EPYC).", "HSE06+D3(BJ) single point of a clean slab, for its band edges, in the DFT code (154 atoms): 13 s on one H100."]}